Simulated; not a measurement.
{"formula": "Ta5AlP2", "space_group": "I4/mcm", "property": "plasma frequency and Fermi velocity", "method": {"name": "r²SCAN", "program": "The DFT code and BoltzTraP2 26.3.1", "known_error": "In our tests on 28 metals, its plasma frequencies missed the measured ones by 13% in the median and were mostly too high, most of all in the magnets Fe and FeSn, at 1.7 and 2.6 times the measured."}, "notes": ["BoltzTraP2 interpolated the bands from 1352 irreducible k-points. The sums over the Fermi surface are at 300 K, without spin–orbit coupling. The plasma frequency is Drude's, unscreened. All electrons are taken to have one mean free path λ, which isn't calculated. Correlations that make electrons heavier are left out."], "values": {"plasma_frequency_eV": 4.23, "rms_fermi_velocity_1e5_m_per_s": 4.95, "resistivity_times_mean_free_path_1e-16_ohm_m2": 14.4, "lowest_plasma_frequency_eV": 4.16, "highest_plasma_frequency_eV": 4.37, "resistivity_times_mean_free_path_along_best_axis_1e-16_ohm_m2": 13.7, "resistivity_times_mean_free_path_along_worst_axis_1e-16_ohm_m2": 14.7}, "structure": {"cell": {"a": 6.595, "c": 11.617}, "sites": [["Ta", "4c", 0, 0, 0], ["Ta", "16l", 0.1573, 0.6573, 0.145], ["Al", "4a", 0, 0, 0.25], ["P", "8h", 0.3611, 0.8611, 0]], "relaxed_in": "r²SCAN", "starting_structure": "a guess, made by putting other elements into another crystal's structure, and relaxing or resizing it with learned potentials"}, "ground_state": {"method": "r²SCAN", "program": "dft", "energy_above_hull_meV_per_atom": 19, "magnetic_order": "none"}, "notes_on_the_results": {"notes": ["The plasma frequency is 4.16 eV in the ab plane and 4.37 along c, with a root mean square of 4.23. On their own k-mesh, these sums have 0.44 states per eV and atom at the Fermi level.", "The resistivity times λ is 14.7 × 10⁻¹⁶ Ω m² in the ab plane and 13.7 along c, with a harmonic mean of 14.4."]}, "run_times": {"this_property": ["r²SCAN single point with band energies, 9 runs (16 atoms, 200 k-points): from 10 s (bands at 38 k-points) to 52 s (bands at 1,352 k-points) on 16 vCPUs (AMD EPYC), summing to 3.8 min.", "BoltzTraP2, band interpolation and Boltzmann transport, 5 runs (16 atoms): from 5 s (7 bands, 38 irreducible k-points) to 18 s (8 bands, 1,352 irreducible k-points) on 4 vCPUs (AMD EPYC), summing to 43 s.", "Together these used 63 vCPU-minutes."]}}